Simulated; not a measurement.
{"material": "F-43m SiGe(110) on P6₃/mmc MoS₂(0001)", "family": "junctions of semiconductors and insulators", "design": {"substrate": "MoS2", "film": "SiGe", "fit": 1}, "method": "One abrupt interface between two stoichiometric slabs in vacuum, at 0 K, with the film strained to the substrate. Each crystal was relaxed beforehand in r²SCAN+rVV10 in VASP. The learned potential PET-MAD ranked its faces and endings, and with D3 chose the arrangement, and but for a ferromagnet set the film's thinning and inner displacements and each slab's far face, which DFT holds as they are. r²SCAN+rVV10 in our DFT code (PAW, 480 eV, dipole correction) relaxed up to 6 Å on each side of the interface, and the same atoms of each slab alone, for up to three pairs of endings. The values are those of the pair with the highest work of separation less what its two cuts cost in the potential. Band edges are those of the unstrained bulk crystals in HSE06, plus any spin–orbit shift from r²SCAN in VASP, lined up by the atoms' potentials in each slab's middle, and followed to the interface along any field there.", "check_against_measurements": {"summary": "The valence offsets were compared with published measurements on 103 pairs, whatever face was measured, and the conduction offsets on 40, many of them derived from measured gaps. They were 0.91 and 0.93 eV off (root mean square). Half of the valence offsets were within 0.38 eV, but 19 missed by over 1 eV, and the worst by 3.9 eV. Sorted afterwards, those with a face that is said to be made neutral by a partly filled plane, or with a warning of a field, did no better than predicting no change, and those with a gap of over 6 eV were about 1.2 eV off. The work and the dipole are unchecked. About a fifth of the library was added after this comparison: most of its magnets, ordered alloys and semimetals, every crystal of over 24 atoms, and those with Pr, Nd or a noble gas.", "properties": {"valence offset": {"bar": "missed, with a mean error in a change of 0.92 eV, against a bar of 0.35 and 1.76 for predicting no change", "least_change_taken_as_resolved": "0.95 eV"}, "conduction offset": {"bar": "missed, with a mean error in a change of 0.70 eV, against a bar of 0.35 and 1.42 for predicting no change", "least_change_taken_as_resolved": "0.95 eV"}}}, "known_limit": "Our DFT code often warns that a k-mesh, which is shifted off Γ, lacks the crystal's symmetry. For 107 bulk crystals with that warning, the HSE06 gaps were within 0.1 eV of VASP's. Its effect on the slabs is untested. A slab of diamond, Si, Ge or a Si–Ge alloy has its far face, away from the interface, capped with hydrogen, which the counts of atoms include.", "warnings": ["Nothing tests whether the two crystals would react, or whether this interface could be grown. Other faces, endings or oxygen contents can give very different values."], "caution": "Some of these results are doubtful; see the notes after them.", "substrate": {"formula": "MoS2", "space_group": "P6_3/mmc", "lattice_lengths_A": [3.175, 3.175, 12.402], "face": "(0001)", "cells_in_the_ending": 1, "outer_planes_before_relaxing": "S, Mo at 1.6 Å", "hse06_gap_eV": 1.45, "spin_orbit_coupling_included": true, "bare_ionisation_energy_eV": 5.73, "bare_electron_affinity_eV": 4.29}, "film": {"formula": "SiGe", "space_group": "F-43m", "lattice_lengths_A": [5.53, 5.53, 5.53], "face": "(110)", "cells_in_the_ending": 1, "outer_planes_before_relaxing": "SiGe, SiGe at 2.0 Å", "hse06_gap_eV": 1.01, "spin_orbit_coupling_included": true, "bare_ionisation_energy_eV": 5.16, "bare_electron_affinity_eV": 4.15}, "fit": "4 cells of SiGe(110) on 10 of MoS₂(0001), with [001] along [1-100], in 87.3 Å² and 224 atoms; the film is strained by +1.5% and −0.6% in the plane and +0.0% along its normal", "values": {"valence_offset_eV": 0.42, "conduction_offset_eV": -0.02, "work_of_separation_J_per_m2": 0.27, "shortest_distance_across_A": 3.08, "interface_dipole_eV": -0.16, "alignment": "between types I and II, as the two conduction edges are nearly level"}, "standard_errors": {}, "definitions": {"valence_offset_eV": "The film's valence edge less the substrate's.", "conduction_offset_eV": "The film's conduction edge less the substrate's.", "work_of_separation_J_per_m2": "The energy to part the interface into two relaxed slabs, with the film still strained.", "shortest_distance_across_A": "The shortest distance between an atom of the substrate and one of the film.", "interface_dipole_eV": "How far joining raises the film's levels against the substrate's, from where a common vacuum level puts them."}, "search": ["the learned potential PET-MAD, with D3's dispersion, relaxed 32 placings, and has a work of separation of 0.35 J/m² for this one", "MoS₂ ends, before relaxing and in one cell of its face, in S, Mo at 1.6 Å", "SiGe ends, before relaxing and in one cell of its face, in SiGe, SiGe at 2.0 Å"], "other_endings": [], "bonding": "shortest distance across 3.08 Å (Ge–S, the film's atom first); contacts within 1.17 times their covalent radii and 0.7 Å of both atoms' shortest: none", "structure": {"cell_A": [[0.0, 5.499, 0.0], [-15.874, 0.0, 0.0], [0.0, 0.0, 60.48]], "symbols": "S Mo S S Mo S S Mo S S Mo S S Mo S S Mo S S Mo S S Mo S S Mo S S Mo S S Mo S S Mo S S Mo S S Mo S S Mo S S Mo S S Mo S S Mo S S Mo S S Mo S S Mo S S Mo S S Mo S S Mo S S Mo S S Mo S S Mo S S Mo S S Mo S S Mo S S Mo S S Mo S S Mo S S Mo S S Mo S S Mo S S Mo S S Mo S S Mo S S Mo S Ge Si Ge Si Ge Si Ge Si Ge Si Ge Si Ge Si Ge Si Ge Si Ge Si Ge Si Ge Si H H Ge Si Ge Si Ge Si Ge Si Ge Si Ge Si Ge Si Ge Si Ge Si Ge Si Ge Si Ge Si H H Ge Si Ge Si Ge Si Ge Si Ge Si Ge Si Ge Si Ge Si Ge Si Ge Si Ge Si Ge Si H H Ge Si Ge Si Ge Si Ge Si Ge Si Ge Si Ge Si Ge Si Ge Si Ge Si Ge Si Ge Si H H", "substrate_atoms": 120, "positions_from_the_learned_potential_A": [[-11.11, 0.92, 6.92], [-12.7, 1.83, 8.48], [-11.11, 0.92, 10.03], [-12.7, 1.83, 13.08], [-11.11, 0.92, 14.64], [-12.7, 1.83, 16.19], [-11.11, 0.92, 19.28], [-12.7, 1.83, 20.84], [-11.11, 0.92, 22.4], [-12.7, 1.83, 25.26], [-11.11, 0.92, 26.83], [-12.69, 1.83, 28.38], [-12.7, 3.67, 6.92], [-14.29, 4.58, 8.48], [-12.7, 3.67, 10.03], [-14.29, 4.58, 13.08], [-12.7, 3.67, 14.64], [-14.29, 4.58, 16.19], [-12.7, 3.67, 19.28], [-14.29, 4.58, 20.84], [-12.7, 3.67, 22.4], [-14.31, 4.57, 25.29], [-12.69, 3.65, 26.82], [-14.23, 4.61, 28.38], [-7.94, 0.92, 6.92], [-9.53, 1.83, 8.48], [-7.94, 0.92, 10.03], [-9.52, 1.83, 13.08], [-7.94, 0.92, 14.64], [-9.52, 1.83, 16.19], [-7.94, 0.92, 19.28], [-9.52, 1.83, 20.84], [-7.94, 0.92, 22.4], [-9.46, 1.83, 25.33], [-7.92, 0.92, 26.97], [-9.6, 1.82, 28.44], [-9.53, 3.67, 6.92], [-11.11, 4.58, 8.48], [-9.53, 3.67, 10.03], [-11.11, 4.58, 13.08], [-9.52, 3.67, 14.64], [-11.11, 4.58, 16.19], [-9.52, 3.67, 19.28], [-11.11, 4.58, 20.84], [-9.52, 3.67, 22.4], [-11.07, 4.57, 25.29], [-9.53, 3.66, 26.91], [-11.16, 4.61, 28.38], [-4.76, 0.92, 6.92], [-6.35, 1.83, 8.48], [-4.76, 0.92, 10.03], [-6.35, 1.83, 13.08], [-4.76, 0.92, 14.64], [-6.35, 1.83, 16.19], [-4.76, 0.92, 19.28], [-6.35, 1.83, 20.84], [-4.76, 0.92, 22.4], [-6.31, 1.85, 25.46], [-4.76, 0.96, 27.06], [-6.41, 1.83, 28.62], [-6.35, 3.67, 6.92], [-7.94, 4.58, 8.48], [-6.35, 3.67, 10.03], [-7.94, 4.58, 13.08], [-6.35, 3.67, 14.64], [-7.94, 4.58, 16.19], [-6.35, 3.67, 19.28], [-7.94, 4.58, 20.84], [-6.35, 3.67, 22.4], [-7.88, 4.58, 25.42], [-6.38, 3.64, 27.06], [-8.06, 4.59, 28.56], [-1.59, 0.92, 6.92], [-3.18, 1.83, 8.48], [-1.59, 0.92, 10.03], [-3.17, 1.83, 13.08], [-1.59, 0.92, 14.64], [-3.17, 1.83, 16.19], [-1.59, 0.92, 19.28], [-3.17, 1.83, 20.84], [-1.59, 0.92, 22.4], [-3.21, 1.85, 25.46], [-1.59, 0.92, 26.97], [-3.1, 1.82, 28.62], [-3.18, 3.67, 6.92], [-4.76, 4.58, 8.48], [-3.18, 3.67, 10.03], [-4.76, 4.58, 13.08], [-3.17, 3.67, 14.64], [-4.76, 4.58, 16.19], [-3.17, 3.67, 19.28], [-4.76, 4.58, 20.84], [-3.17, 3.67, 22.4], [-4.76, 4.6, 25.53], [-3.14, 3.64, 27.06], [-4.76, 4.58, 28.63], [-14.29, 0.92, 6.92], [-0.0, 1.83, 8.48], [-14.29, 0.92, 10.03], [-0.0, 1.83, 13.08], [-14.29, 0.92, 14.64], [-0.0, 1.83, 16.19], [-14.29, 0.92, 19.28], [-0.0, 1.83, 20.84], [-14.29, 0.92, 22.4], [-0.06, 1.83, 25.34], [-14.28, 0.92, 26.83], [-15.79, 1.82, 28.44], [-0.0, 3.67, 6.92], [-1.59, 4.58, 8.48], [-0.0, 3.67, 10.03], [-1.59, 4.58, 13.08], [-0.0, 3.67, 14.64], [-1.59, 4.58, 16.19], [-0.0, 3.67, 19.28], [-1.59, 4.58, 20.84], [-0.0, 3.67, 22.4], [-1.63, 4.58, 25.42], [-15.85, 3.66, 26.91], [-1.46, 4.59, 28.56], [-8.72, 0.05, 52.31], [-10.71, 1.38, 52.32], [-6.74, 2.78, 50.39], [-8.73, 4.14, 50.39], [-8.73, 0.03, 48.43], [-6.75, 1.39, 48.44], [-6.75, 2.78, 46.48], [-8.73, 4.14, 46.48], [-8.73, 0.03, 44.53], [-6.75, 1.39, 44.53], [-6.75, 2.78, 42.57], [-8.73, 4.14, 42.57], [-8.73, 0.03, 40.62], [-6.75, 1.39, 40.62], [-6.75, 2.78, 38.66], [-8.73, 4.14, 38.66], [-8.73, 0.03, 36.71], [-6.75, 1.39, 36.71], [-6.75, 2.78, 34.76], [-8.73, 4.15, 34.73], [-8.73, 0.03, 32.75], [-6.74, 1.34, 32.83], [-6.76, 2.76, 30.95], [-8.74, 4.09, 30.81], [-8.73, 4.65, 53.56], [-10.7, 2.26, 53.53], [-12.69, 0.05, 52.31], [-14.68, 1.38, 52.32], [-10.71, 2.78, 50.39], [-12.69, 4.14, 50.39], [-12.7, 0.03, 48.43], [-10.71, 1.39, 48.44], [-10.72, 2.78, 46.48], [-12.7, 4.14, 46.48], [-12.7, 0.03, 44.53], [-10.72, 1.39, 44.53], [-10.72, 2.78, 42.57], [-12.7, 4.14, 42.57], [-12.7, 0.03, 40.62], [-10.72, 1.39, 40.62], [-10.72, 2.78, 38.66], [-12.7, 4.14, 38.66], [-12.7, 0.03, 36.71], [-10.72, 1.39, 36.71], [-10.7, 2.79, 34.76], [-12.7, 4.16, 34.74], [-12.7, 0.2, 32.89], [-10.66, 1.47, 32.76], [-10.76, 2.77, 30.76], [-12.69, 3.97, 31.34], [-12.69, 4.65, 53.56], [-14.67, 2.26, 53.53], [-0.79, 0.05, 52.31], [-2.77, 1.38, 52.32], [-14.68, 2.78, 50.39], [-0.79, 4.14, 50.39], [-0.79, 0.03, 48.43], [-14.68, 1.39, 48.44], [-14.68, 2.78, 46.48], [-0.8, 4.14, 46.48], [-0.8, 0.03, 44.53], [-14.68, 1.39, 44.53], [-14.68, 2.78, 42.57], [-0.8, 4.14, 42.57], [-0.8, 0.03, 40.62], [-14.68, 1.39, 40.62], [-14.68, 2.78, 38.66], [-0.8, 4.14, 38.66], [-0.8, 0.03, 36.71], [-14.68, 1.39, 36.71], [-14.69, 2.79, 34.76], [-0.8, 4.15, 34.74], [-0.79, 0.03, 32.76], [-14.73, 1.46, 32.77], [-14.63, 2.77, 30.77], [-0.77, 4.09, 30.81], [-0.79, 4.65, 53.56], [-2.77, 2.26, 53.53], [-4.76, 0.05, 52.31], [-6.74, 1.38, 52.32], [-2.77, 2.78, 50.39], [-4.76, 4.14, 50.39], [-4.76, 0.03, 48.43], [-2.78, 1.39, 48.44], [-2.78, 2.78, 46.48], [-4.76, 4.14, 46.48], [-4.76, 0.03, 44.53], [-2.78, 1.39, 44.53], [-2.78, 2.78, 42.57], [-4.76, 4.14, 42.57], [-4.76, 0.03, 40.62], [-2.78, 1.39, 40.62], [-2.78, 2.78, 38.66], [-4.76, 4.14, 38.66], [-4.76, 0.03, 36.71], [-2.78, 1.39, 36.71], [-2.77, 2.78, 34.76], [-4.76, 4.13, 34.74], [-4.76, 0.01, 32.78], [-2.78, 1.34, 32.84], [-2.75, 2.76, 30.95], [-4.75, 4.06, 30.84], [-4.76, 4.65, 53.56], [-6.73, 2.26, 53.53]], "relaxed_positions_A": [[-11.11, 0.92, 6.92], [-12.7, 1.83, 8.48], [-11.11, 0.92, 10.03], [-12.7, 1.83, 13.08], [-11.11, 0.92, 14.64], [-12.7, 1.83, 16.19], [-11.11, 0.92, 19.28], [-12.7, 1.83, 20.84], [-11.11, 0.92, 22.4], [-12.7, 1.81, 25.41], [-11.11, 0.89, 26.96], [-12.7, 1.8, 28.53], [-12.7, 3.67, 6.92], [-14.29, 4.58, 8.48], [-12.7, 3.67, 10.03], [-14.29, 4.58, 13.08], [-12.7, 3.67, 14.64], [-14.29, 4.58, 16.19], [-12.7, 3.67, 19.28], [-14.29, 4.58, 20.84], [-12.7, 3.67, 22.4], [-14.28, 4.55, 25.41], [-12.7, 3.63, 26.98], [-14.29, 4.56, 28.52], [-7.94, 0.92, 6.92], [-9.53, 1.83, 8.48], [-7.94, 0.92, 10.03], [-9.52, 1.83, 13.08], [-7.94, 0.92, 14.64], [-9.52, 1.83, 16.19], [-7.94, 0.92, 19.28], [-9.52, 1.83, 20.84], [-7.94, 0.92, 22.4], [-9.53, 1.8, 25.39], [-7.93, 0.88, 26.92], [-9.5, 1.79, 28.5], [-9.53, 3.67, 6.92], [-11.11, 4.58, 8.48], [-9.53, 3.67, 10.03], [-11.11, 4.58, 13.08], [-9.52, 3.67, 14.64], [-11.11, 4.58, 16.19], [-9.52, 3.67, 19.28], [-11.11, 4.58, 20.84], [-9.52, 3.67, 22.4], [-11.12, 4.55, 25.41], [-9.52, 3.63, 26.96], [-11.1, 4.56, 28.52], [-4.76, 0.92, 6.92], [-6.35, 1.83, 8.48], [-4.76, 0.92, 10.03], [-6.35, 1.83, 13.08], [-4.76, 0.92, 14.64], [-6.35, 1.83, 16.19], [-4.76, 0.92, 19.28], [-6.35, 1.83, 20.84], [-4.76, 0.92, 22.4], [-6.35, 1.79, 25.36], [-4.76, 0.87, 26.89], [-6.33, 1.77, 28.46], [-6.35, 3.67, 6.92], [-7.94, 4.58, 8.48], [-6.35, 3.67, 10.03], [-7.94, 4.58, 13.08], [-6.35, 3.67, 14.64], [-7.94, 4.58, 16.19], [-6.35, 3.67, 19.28], [-7.94, 4.58, 20.84], [-6.35, 3.67, 22.4], [-7.95, 4.53, 25.38], [-6.35, 3.61, 26.93], [-7.92, 4.55, 28.5], [-1.59, 0.92, 6.92], [-3.18, 1.83, 8.48], [-1.59, 0.92, 10.03], [-3.17, 1.83, 13.08], [-1.59, 0.92, 14.64], [-3.17, 1.83, 16.19], [-1.59, 0.92, 19.28], [-3.17, 1.83, 20.84], [-1.59, 0.92, 22.4], [-3.17, 1.79, 25.36], [-1.59, 0.88, 26.92], [-3.19, 1.77, 28.46], [-3.18, 3.67, 6.92], [-4.76, 4.58, 8.48], [-3.18, 3.67, 10.03], [-4.76, 4.58, 13.08], [-3.17, 3.67, 14.64], [-4.76, 4.58, 16.19], [-3.17, 3.67, 19.28], [-4.76, 4.58, 20.84], [-3.17, 3.67, 22.4], [-4.76, 4.52, 25.37], [-3.17, 3.61, 26.93], [-4.76, 4.54, 28.48], [-14.29, 0.92, 6.92], [-0.0, 1.83, 8.48], [-14.29, 0.92, 10.03], [0.0, 1.83, 13.08], [-14.29, 0.92, 14.64], [0.0, 1.83, 16.19], [-14.29, 0.92, 19.28], [0.0, 1.83, 20.84], [-14.29, 0.92, 22.4], [0.01, 1.8, 25.39], [-14.29, 0.89, 26.96], [-15.9, 1.79, 28.5], [-0.0, 3.67, 6.92], [-1.59, 4.58, 8.48], [-0.0, 3.67, 10.03], [-1.59, 4.58, 13.08], [0.0, 3.67, 14.64], [-1.59, 4.58, 16.19], [0.0, 3.67, 19.28], [-1.59, 4.58, 20.84], [0.0, 3.67, 22.4], [-1.58, 4.53, 25.38], [-15.87, 3.63, 26.96], [-1.6, 4.55, 28.5], [-8.72, 0.2, 52.98], [-10.7, 1.53, 52.99], [-6.74, 2.93, 51.06], [-8.72, 4.29, 51.06], [-8.72, 0.18, 49.11], [-6.74, 1.54, 49.11], [-6.74, 2.93, 47.16], [-8.73, 4.3, 47.16], [-8.73, 0.18, 45.2], [-6.74, 1.55, 45.2], [-6.74, 2.93, 43.25], [-8.73, 4.3, 43.25], [-8.73, 0.18, 41.29], [-6.74, 1.55, 41.29], [-6.74, 2.93, 39.34], [-8.73, 4.3, 39.34], [-8.73, 0.18, 37.38], [-6.74, 1.55, 37.38], [-6.74, 2.92, 35.41], [-8.73, 4.29, 35.42], [-8.74, 0.23, 33.48], [-6.74, 1.57, 33.41], [-6.77, 2.79, 31.33], [-8.77, 3.88, 32.04], [-8.72, 4.81, 54.23], [-10.7, 2.41, 54.2], [-12.69, 0.2, 52.98], [-14.67, 1.53, 52.99], [-10.7, 2.93, 51.06], [-12.69, 4.29, 51.06], [-12.69, 0.18, 49.11], [-10.71, 1.54, 49.11], [-10.71, 2.93, 47.16], [-12.7, 4.3, 47.16], [-12.7, 0.18, 45.2], [-10.71, 1.55, 45.2], [-10.71, 2.93, 43.25], [-12.7, 4.3, 43.25], [-12.7, 0.18, 41.29], [-10.71, 1.55, 41.29], [-10.71, 2.93, 39.34], [-12.7, 4.3, 39.34], [-12.7, 0.18, 37.38], [-10.71, 1.55, 37.38], [-10.71, 2.93, 35.42], [-12.7, 4.3, 35.42], [-12.7, 0.25, 33.49], [-10.71, 1.61, 33.41], [-10.74, 2.77, 31.26], [-12.7, 3.89, 32.04], [-12.69, 4.81, 54.23], [-14.67, 2.41, 54.2], [-0.78, 0.2, 52.98], [-2.77, 1.53, 52.99], [-14.67, 2.93, 51.06], [-0.78, 4.29, 51.06], [-0.79, 0.18, 49.11], [-14.68, 1.54, 49.11], [-14.68, 2.93, 47.16], [-0.79, 4.3, 47.16], [-0.79, 0.18, 45.2], [-14.68, 1.55, 45.2], [-14.68, 2.93, 43.25], [-0.79, 4.3, 43.25], [-0.79, 0.18, 41.29], [-14.68, 1.55, 41.29], [-14.68, 2.93, 39.34], [-0.79, 4.3, 39.34], [-0.79, 0.18, 37.38], [-14.68, 1.55, 37.38], [-14.68, 2.93, 35.42], [-0.79, 4.29, 35.42], [-0.78, 0.23, 33.48], [-14.68, 1.61, 33.41], [-14.65, 2.77, 31.26], [-0.75, 3.88, 32.04], [-0.78, 4.81, 54.23], [-2.76, 2.41, 54.2], [-4.75, 0.2, 52.98], [-6.74, 1.53, 52.99], [-2.77, 2.93, 51.06], [-4.75, 4.29, 51.06], [-4.75, 0.18, 49.11], [-2.77, 1.54, 49.11], [-2.77, 2.93, 47.16], [-4.76, 4.3, 47.16], [-4.76, 0.18, 45.2], [-2.77, 1.55, 45.2], [-2.77, 2.93, 43.25], [-4.76, 4.3, 43.25], [-4.76, 0.18, 41.29], [-2.77, 1.55, 41.29], [-2.77, 2.93, 39.34], [-4.76, 4.3, 39.34], [-4.76, 0.18, 37.38], [-2.77, 1.55, 37.38], [-2.77, 2.92, 35.41], [-4.76, 4.28, 35.42], [-4.76, 0.21, 33.48], [-2.78, 1.57, 33.41], [-2.75, 2.79, 31.33], [-4.76, 3.87, 32.01], [-4.75, 4.81, 54.23], [-6.73, 2.41, 54.2]], "largest_force_eV_per_A": 0.04}, "notes_on_the_results": {"warnings": ["Alone, the slab of SiGe has states deep in its gap, as a face that isn't fully reconstructed does. Its bare levels, the dipole and the work may therefore be far from a real surface's.", "The joined cell has next to no gap in r²SCAN, so the offsets depend on how the states there are filled."]}, "run_times": ["structure search with the learned potential PET-MAD and D3 (224 atoms): 311 s on 16 vCPUs (AMD EPYC).", "r²SCAN+rVV10 potentials and edges of a bulk crystal in our DFT code, 2 runs (2 to 6 atoms): 3 to 5 s each on 16 vCPUs (AMD EPYC, Intel Xeon).", "HSE06 band edges of a bulk crystal in our DFT code, 2 runs (2 to 6 atoms): 4 to 6 s each on 16 vCPUs (AMD EPYC).", "r²SCAN+rVV10 relaxation of a slab in our DFT code, 3 runs (104 to 224 atoms): 54 to 3,083 s each on 16 vCPUs (AMD EPYC, Intel Xeon).", "r²SCAN+rVV10 single point of a slab in our DFT code, 3 runs (104 to 224 atoms): 47 to 279 s each on 16 vCPUs (AMD EPYC)."]}